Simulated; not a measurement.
{"title": "Ordered monolayers of R–PO(OH)₂ (R = dodecyl) on bare Ru(0001)", "method": "Plane-wave PAW DFT in VASP 6.6.1, at 0 K with no vibrations. rev-vdW-DF2 relaxed the structures, and r²SCAN+rVV10, optB88-vdW and BEEF-vdW are single points on those. The three vdW-DFs use VASP's recommended PAW datasets at 500 eV, and r²SCAN+rVV10 harder ones at 600 eV. The single points have real-space projectors, a dipole correction and on a metal a finer mesh of k-points than the relaxations. Smearing is Gaussian, of 0.15 eV on a metal and otherwise 0.03, and energies are extrapolated to none. At each density, rigid molecules with extended chains were packed from random starts, the learned potential PET-MAD-S with D3 relaxed and varied the best of those, and DFT relaxed the lowest few. The free molecule is the lowest of up to four conformers, with its chain extended.", "known_errors": "This kind of calculation missed our marks against measured monolayers, each of which was compared at its measured density, or else at the one with the lowest energy per molecule. For 33 layers the change of work function was off by 0.5 to 0.6 eV (69 to 87%, by the functional), mostly too negative, which is about as poor as guessing one value. Only 8 of those were measured from a clean face, and there rev-vdW-DF2 was off by 0.4 eV (56%). The tilts of 22 were off by 23° (109%), mostly too large. The thicknesses of 13 were off by 18%, and the densities of 18 by 19%, both mostly too small. The energies are unchecked. A second, harder search of 55 random layers found a packing over 0.1 eV lower for 3 of them, by up to 0.3 eV (16%). It moved their changes of work function, which depend strongly on the packing, by about 0.14 eV (12%) on average, and by up to 1.6 eV. Finer k-points moved 16 layers' energies by at most 0.02 eV (0.3% on average). The layer is a perfect crystal with at most three molecules in its cell, on a flat face. So small a cell can space the heads unevenly, which overstates a layer's crowding. A real layer has disordered chains, domains and pinholes, and may rebuild the face, as thiolates do on Cu, Ag and Au by binding adatoms. The search started from the stated form of the head, with acidic protons free to move, so another form may be lower. No barrier to forming the layer, or to its falling apart, was calculated. The energies leave out the entropy that a gas loses on binding, and any solvent, so they don't by themselves say which density forms. ", "face": {"name": "bare Ru(0001)", "made": "The slab was cut from the bulk crystal, with 4 atomic layers. The lowest 2 are held at the bulk's places. It keeps the lattice constants of r²SCAN+rVV10, and was relaxed again in each layer's own cell."}, "molecule": {"formula": "C₁₂H₂₇O₃P", "smiles": "OP(=O)(O)CCCCCCCCCCCC", "R": "dodecyl"}, "equation": "R–PO(OH)₂ → RPO₃* + H₂", "notation": "* marks what is on the face, and a negative energy is downhill from the clean face and the gas. A tilt is from the face's normal, and the thickness runs from the clean face's highest atom to each molecule's highest, both other than H, and is averaged over the cell's molecules. The change of work function is that of the vacuum level over the face, against that under the slab.", "layers": [{"molecules_per_nm²": 4.54, "area_per_molecule_Å²": 22.0, "molecules_in_the_cell": 2, "k_points": "5×9", "energy_of_the_equation_per_molecule_eV": {"rev-vdW-DF2": -2.89, "r²SCAN+rVV10": -3.12, "optB88-vdW": -3.37, "BEEF-vdW": -2.14}, "energy_per_area_in_rev-vdW-DF2_eV_per_nm²": -13.1, "change_of_work_function_eV": {"rev-vdW-DF2": -1.24, "r²SCAN+rVV10": -1.1, "optB88-vdW": -1.16, "BEEF-vdW": -0.98}, "work_function_of_the_clean_slab_eV": {"rev-vdW-DF2": 5.34, "r²SCAN+rVV10": 5.16, "optB88-vdW": 5.32, "BEEF-vdW": 5.23}, "tilt_of_each_tail_degrees": [35, 38], "thickness_Å": 15.4, "gauche_bonds_within_the_cell's_tails": 0, "each_molecule's_bonds_to_the_face_Å": ["O–Ru 2.03, O–Ru 2.04, O–Ru 2.05", "O–Ru 2.02, O–Ru 2.04, O–Ru 2.04"], "packings_relaxed_with_the_potential": 80, "DFT's_other_packings_above_it_eV_per_molecule": [0.04, 0.09]}, {"molecules_per_nm²": 3.97, "area_per_molecule_Å²": 25.2, "molecules_in_the_cell": 1, "k_points": "8×9", "energy_of_the_equation_per_molecule_eV": {"rev-vdW-DF2": -2.87, "r²SCAN+rVV10": -3.08, "optB88-vdW": -3.34, "BEEF-vdW": -2.22}, "energy_per_area_in_rev-vdW-DF2_eV_per_nm²": -11.4, "change_of_work_function_eV": {"rev-vdW-DF2": -1.18, "r²SCAN+rVV10": -1.04, "optB88-vdW": -1.1, "BEEF-vdW": -0.92}, "work_function_of_the_clean_slab_eV": {"rev-vdW-DF2": 5.34, "r²SCAN+rVV10": 5.17, "optB88-vdW": 5.32, "BEEF-vdW": 5.23}, "tilt_of_each_tail_degrees": [45], "thickness_Å": 13.9, "gauche_bonds_within_the_cell's_tails": 0, "each_molecule's_bonds_to_the_face_Å": ["O–Ru 2.03, O–Ru 2.04, O–Ru 2.07"], "packings_relaxed_with_the_potential": 80, "DFT's_other_packings_above_it_eV_per_molecule": [0.02, 0.05]}, {"molecules_per_nm²": 3.17, "area_per_molecule_Å²": 31.5, "molecules_in_the_cell": 1, "k_points": "6×9", "energy_of_the_equation_per_molecule_eV": {"rev-vdW-DF2": -2.75, "r²SCAN+rVV10": -3.01, "optB88-vdW": -3.21, "BEEF-vdW": -2.06}, "energy_per_area_in_rev-vdW-DF2_eV_per_nm²": -8.7, "change_of_work_function_eV": {"rev-vdW-DF2": -0.99, "r²SCAN+rVV10": -0.91, "optB88-vdW": -0.92, "BEEF-vdW": -0.77}, "work_function_of_the_clean_slab_eV": {"rev-vdW-DF2": 5.34, "r²SCAN+rVV10": 5.17, "optB88-vdW": 5.32, "BEEF-vdW": 5.23}, "tilt_of_each_tail_degrees": [58], "thickness_Å": 11.7, "gauche_bonds_within_the_cell's_tails": 0, "each_molecule's_bonds_to_the_face_Å": ["O–Ru 2.04, O–Ru 2.06, O–Ru 2.07"], "packings_relaxed_with_the_potential": 80, "DFT's_other_packings_above_it_eV_per_molecule": [0.04, 0.07]}], "between_the_densities": {"molecules_per_nm²_with_the_lowest_energy_per_molecule": {"rev-vdW-DF2": 4.54, "r²SCAN+rVV10": 4.54, "optB88-vdW": 4.54, "BEEF-vdW": 3.97}, "one_density_is_within_0.05_eV_of_the_lowest_in_every_method": true, "energy_of_each_added_molecule_eV": {"from 3.17 to 3.97 per nm²": {"rev-vdW-DF2": -3.4, "r²SCAN+rVV10": -3.4, "optB88-vdW": -3.8, "BEEF-vdW": -2.9}, "from 3.97 to 4.54 per nm²": {"rev-vdW-DF2": -3.1, "r²SCAN+rVV10": -3.4, "optB88-vdW": -3.6, "BEEF-vdW": -1.5}}, "note": "An added molecule's energy is a small difference between two layers, which magnifies their errors several times."}, "structure_of_one_layer": {"molecules_per_nm²": 4.54, "cell_Å": [[-9.44, 2.336, 0.0], [0.0, -4.671, 0.0], [0.0, 0.0, 42.0]], "atoms_Å": ["Ru -6.74 -0.78 1.00 held", "Ru -5.39 -1.56 3.13 held", "Ru -6.74 -0.78 5.27", "Ru -5.39 -1.56 7.31", "Ru -8.09 1.56 1.00 held", "Ru -6.74 0.78 3.13 held", "Ru -8.09 1.55 5.26", "Ru -6.73 0.78 7.32", "Ru -4.05 -0.78 1.00 held", "Ru -2.70 -1.56 3.13 held", "Ru -4.04 -0.78 5.28", "Ru -2.70 -1.56 7.33", "Ru -5.39 -3.11 1.00 held", "Ru -4.05 0.78 3.13 held", "Ru -5.39 -3.11 5.26", "Ru -4.06 0.79 7.32", "Ru -1.35 -0.78 1.00 held", "Ru 0.00 -1.56 3.13 held", "Ru -1.35 -0.78 5.28", "Ru 0.01 -1.56 7.34", "Ru -2.70 -3.11 1.00 held", "Ru -1.35 -3.89 3.13 held", "Ru -2.69 -3.12 5.27", "Ru -1.35 -3.90 7.35", "Ru 0.00 -3.11 1.00 held", "Ru -8.09 -1.56 3.13 held", "Ru -0.00 -3.12 5.28", "Ru -8.08 -1.57 7.31", "O -4.05 0.73 9.35", "P -2.77 0.01 9.86", "O -2.81 -1.47 9.37", "O -1.48 0.72 9.39", "C -2.88 -0.02 11.66", "C -1.68 -0.66 12.38", "C -2.04 -1.08 13.81", "C -0.83 -1.54 14.64", "C -1.22 -2.23 15.95", "C -0.02 -2.63 16.81", "C -0.41 -3.47 18.03", "C 0.79 -3.88 18.90", "C 0.39 -4.74 20.09", "C 1.58 -5.15 20.97", "C 1.18 -6.00 22.18", "C 2.37 -6.40 23.05", "H -3.06 1.01 12.01", "H -3.80 -0.60 11.87", "H -0.84 0.05 12.38", "H -1.34 -1.54 11.80", "H -2.77 -1.91 13.76", "H -2.55 -0.25 14.33", "H -0.21 -2.23 14.05", "H -0.19 -0.66 14.86", "H -1.82 -3.13 15.71", "H -1.90 -1.57 16.54", "H 0.52 -1.73 17.13", "H 0.69 -3.21 16.19", "H -0.95 -4.37 17.70", "H -1.13 -2.90 18.65", "H 1.52 -4.43 18.27", "H 1.31 -2.97 19.25", "H -0.13 -5.65 19.74", "H -0.35 -4.19 20.71", "H 2.31 -5.71 20.36", "H 2.10 -4.24 21.32", "H 0.44 -5.44 22.79", "H 0.65 -6.90 21.82", "H 2.05 -7.02 23.90", "H 3.11 -6.97 22.47", "H 2.88 -5.51 23.46", "O -6.74 0.71 9.36", "P -8.03 -0.02 9.84", "O -9.32 0.71 9.37", "O -7.99 -1.49 9.33", "C -8.01 -0.12 11.63", "C -6.82 -0.93 12.16", "C -7.02 -1.34 13.62", "C -5.90 -2.21 14.18", "C -6.16 -2.66 15.62", "C -5.07 -3.55 16.20", "C -5.36 -3.99 17.63", "C -4.27 -4.88 18.24", "C -4.58 -5.31 19.67", "C -3.50 -6.19 20.30", "C -3.83 -6.61 21.74", "C -2.74 -7.47 22.37", "H -8.04 0.90 12.05", "H -8.96 -0.62 11.90", "H -5.90 -0.33 12.05", "H -6.68 -1.84 11.54", "H -7.98 -1.89 13.71", "H -7.14 -0.44 14.25", "H -5.76 -3.10 13.53", "H -4.94 -1.65 14.14", "H -7.13 -3.20 15.66", "H -6.29 -1.77 16.26", "H -4.10 -3.01 16.17", "H -4.93 -4.44 15.56", "H -6.33 -4.53 17.66", "H -5.49 -3.10 18.27", "H -4.14 -5.78 17.61", "H -3.30 -4.34 18.22", "H -5.55 -5.85 19.69", "H -4.73 -4.40 20.30", "H -3.35 -7.09 19.68", "H -2.54 -5.65 20.29", "H -4.00 -5.71 22.35", "H -4.79 -7.16 21.74", "H -3.01 -7.79 23.39", "H -2.56 -8.38 21.77", "H -1.79 -6.92 22.43"]}, "run_times": ["rev-vdW-DF2 relaxation of a molecule in VASP, with the learned potential PET-MAD-S choosing the steps, 4 runs (43 atoms): 391 to 605 s each on 32 vCPUs (AMD EPYC, Intel Xeon).", "single points of a molecule in VASP, in rev-vdW-DF2, optB88-vdW, BEEF-vdW (43 atoms): 412 s on 32 vCPUs (AMD EPYC).", "single points of a molecule in VASP, in r²SCAN+rVV10 (43 atoms): 683 s on 32 vCPUs (AMD EPYC).", "rev-vdW-DF2 relaxation of a molecule in VASP, with the learned potential PET-MAD-S choosing the steps (2 atoms): 160 s on 8 vCPUs (AMD EPYC).", "single points of a molecule in VASP, in rev-vdW-DF2, optB88-vdW, BEEF-vdW (2 atoms): 206 s on 8 vCPUs (AMD EPYC).", "single points of a molecule in VASP, in r²SCAN+rVV10 (2 atoms): 183 s on 8 vCPUs (AMD EPYC).", "search over packings with the learned potential PET-MAD-S and D3 (110 atoms): 544 s on 32 vCPUs (Intel Xeon).", "rev-vdW-DF2 relaxation in VASP, with the learned potential PET-MAD-S choosing the steps, 9 runs (57 to 110 atoms): 618 to 4,294 s each on 32 vCPUs (AMD EPYC).", "rev-vdW-DF2 relaxation in VASP, with the learned potential PET-MAD-S choosing the steps, 7 runs (16 to 28 atoms): 700 to 3,980 s each on 16 vCPUs (AMD EPYC, Intel Xeon).", "single points in VASP, in rev-vdW-DF2, optB88-vdW, BEEF-vdW, 4 runs (57 to 110 atoms): 2,328 to 5,184 s each on 32 vCPUs (AMD EPYC).", "single points in VASP, in r²SCAN+rVV10, 6 runs (16 to 110 atoms): 1,466 to 9,791 s each on 32 vCPUs (AMD EPYC, Intel Xeon).", "single points in VASP, in rev-vdW-DF2, with spin, 3 runs (57 to 110 atoms): 583 to 1,938 s each on 32 vCPUs (AMD EPYC, Intel Xeon).", "single points in VASP, in rev-vdW-DF2, optB88-vdW, BEEF-vdW, 4 runs (16 to 28 atoms): 3,461 to 6,233 s each on 16 vCPUs (AMD EPYC).", "search over packings with the learned potential PET-MAD-S and D3, 2 runs (57 to 61 atoms): 397 to 401 s each on 16 vCPUs (AMD EPYC)."]}